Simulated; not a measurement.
{"formula": "VMoP2", "space_group": "Pmc2_1", "property": "magnetic ground state among collinear orders", "method": {"name": "r²SCAN", "program": "dft", "known_error": "On metals of V to Ni other than oxides and halides in our tests, it told rightly whether a magnet has a net moment or is an antiferromagnet in 82 of 96, made strong magnets' net moments 14% too large on average, and gave moments to 13 of 22 that have no magnetic order. Its competing phases and elements may have used any of our builds. Put on one zero, their energies agreed within 0.13 meV per atom in nine of ten, but about one magnetic run in fifty ended in another state."}, "notes": ["The moments are spins alone, and a site's is that within a sphere whose radius is about 0.4 of its atom's shortest bond.", "Plain r²SCAN's moments in the antiferromagnetic metals that we tested were about right where the measured ones are large, but 1 to 2 μB too high where those are about 2 μB or less. Plain r²SCAN also gives moments, small or large, to many metals that have no magnetic order."], "caution": "Some of these results are doubtful; see the notes after them.", "values": {"magnetic_order": "antiferromagnetic", "kind_of_order_is_decided_in_this_method": true, "net_moment_μB_per_formula_unit": 0.0, "site_moments_μB": {"V": [0.72, -0.72]}, "list_of_orders": [{"order": "the ground state's order (spins opposed in all of the V–V pairs at 2.90 Å, all at 3.23 Å and all at 6.11 Å)", "energy_meV_per_magnetic_atom": -7.1}, {"order": "spins opposed in all of the V–V pairs at 2.90 Å, all at 3.23 Å and none at 6.11 Å (0.5 μB on V)", "energy_meV_per_magnetic_atom": -6.5}, {"order": "no moments", "energy_meV_per_magnetic_atom": 0}]}, "structure": {"cell": {"a": 3.229, "b": 6.188, "c": 5.622}, "sites": [["V", "2a", 0, 0.0584, 0], ["Mo", "2b", 0.5, 0.4384, 0.0164], ["P", "2a", 0, 0.3111, 0.3163], ["P", "2b", 0.5, 0.1774, 0.6985]], "relaxed_in": "r²SCAN", "starting_structure": "a guess, made by putting other elements into another crystal's structure, and relaxing or resizing it with learned potentials"}, "ground_state": {"method": "r²SCAN", "program": "dft", "energy_above_hull_meV_per_atom": 59}, "notes_on_the_results": {"notes": ["By their coarse meshes of k-points, the list's energies can be several meV off.", "The crystal lies 59 meV per atom above another structure of this formula, one from our own calculations in space group P6_3/mmc.", "Spins are opposed in all of the V–V pairs at 2.90 Å and in all at 3.23 Å. The spins form alternating (102) layers, 2.1 Å apart. Only some starts reach its moments, and DFT often gives such a metal moments that the real one lacks, so this one's may not be real.", "This is the lowest state found from 15 collinear starts. The list's distances and energies, per V, are from rougher runs with fewer k-points, on the structure relaxed from parallel spins. With the two compared states relaxed and with the full k-points, this state lies 11.2 meV per V below the state without moments."]}}